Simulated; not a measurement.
{"material": "amorphous Si₆₆Al₃₄ oxynitride with 7% N", "family": "silicate, aluminate and oxynitride glasses", "design": {"Al": 34, "Mg": 0, "Sr": 0, "La": 0, "Y": 0, "Sc": 0, "Ta": 0, "Ti": 0, "nitrogen": 7}, "nominal_atomic_percent": {"Si": 23.84, "Al": 12.28, "O": 59.4, "N": 4.47}, "method": "One small cell of this glass, which a learned potential quenched from the melt. r²SCAN in the DFT code relaxed the atoms without spin, in a cell whose volume the potential had set, and HSE06 was run on the result. A gap lies between a cell's highest filled and lowest empty levels at Γ, so tail and defect states count. The formation energy is from the elements' crystals and O₂ and N₂ molecules, with no correction. The quench is many orders of magnitude faster than any real melt's, and the glass has no hydrogen or pores, so a deposited film may be denser or lighter. This composition may crystallise, unmix or lose nitrogen when it is really melted.", "check_against_measurements": "None of these values has been checked against measurements.", "atoms_in_the_cell": {"Al": 9, "N": 3, "O": 47, "Si": 19}, "shows_crystalline_order": false, "formation_energy_ev_per_atom": -2.796, "r2scan_gap_ev": 4.084, "hse06_gap_ev": 5.049, "relaxation": {"converged": true, "steps": 6, "energy_change_ev": -0.089, "largest_force_left_ev_per_angstrom": 0.06}, "structure_from_the_learned_potential": {"cubic_cell_side_angstrom": 10.236, "positions_angstrom": {"Al": [[9.735, 3.69, 0.165], [3.598, 0.73, 6.809], [2.11, 5.474, 3.986], [2.399, 2.745, 4.148], [3.201, 8.178, 5.843], [1.568, 9.79, 9.143], [6.659, 4.597, 3.648], [4.211, 5.713, 1.462], [5.636, 0.307, 5.09]], "N": [[4.25, 4.269, 0.251], [2.586, 6.006, 2.277], [4.73, 4.915, 7.373]], "O": [[7.761, 7.518, 0.448], [7.48, 1.184, 7.649], [5.585, 0.71, 3.458], [7.332, 6.264, 7.15], [3.863, 7.747, 7.366], [10.105, 3.453, 1.825], [7.012, 3.609, 6.712], [2.162, 1.579, 5.549], [9.508, 7.254, 5.913], [1.442, 0.689, 3.075], [6.219, 9.515, 1.282], [2.007, 5.061, 7.164], [9.388, 6.908, 8.665], [3.13, 6.465, 5.268], [3.031, 3.031, 8.323], [1.513, 0.634, 0.474], [0.615, 2.795, 7.242], [5.389, 6.965, 1.523], [0.707, 6.873, 3.717], [0.865, 4.205, 9.456], [5.465, 8.119, 9.426], [5.371, 4.343, 2.495], [5.342, 1.867, 1.187], [9.771, 9.274, 4.052], [0.935, 3.93, 4.059], [7.271, 10.152, 5.428], [1.877, 0.455, 7.644], [3.727, 10.13, 1.795], [4.375, 10.22, 8.198], [1.553, 8.625, 5.567], [1.587, 8.625, 1.918], [8.318, 4.173, 3.661], [9.753, 0.552, 6.393], [10.077, 9.734, 9.39], [2.772, 8.652, 9.529], [8.575, 4.99, 0.062], [5.587, 2.723, 8.691], [9.429, 0.244, 1.752], [3.197, 4.148, 4.982], [9.395, 2.029, 9.961], [9.555, 1.844, 3.901], [3.282, 2.759, 2.617], [4.097, 9.706, 5.519], [6.06, 5.368, 5.035], [0.04, 6.782, 1.013], [5.172, 1.658, 6.286], [8.183, 8.85, 7.448]], "Si": [[3.393, 5.16, 6.304], [1.574, 3.797, 8.115], [8.599, 7.297, 7.298], [8.991, 6.537, 10.218], [1.266, 7.04, 2.047], [5.268, 0.413, 1.934], [4.493, 3.185, 1.604], [0.245, 8.04, 4.867], [9.952, 0.656, 0.267], [4.406, 3.838, 8.833], [2.154, 10.113, 1.83], [0.895, 1.338, 6.634], [4.155, 8.676, 8.648], [6.217, 8.014, 0.627], [9.716, 3.405, 3.348], [10.028, 0.43, 3.254], [8.202, 0.053, 6.721], [6.338, 2.269, 7.351], [6.318, 5.102, 6.616]]}}, "structure_relaxed_by_dft": {"cubic_cell_side_angstrom": 10.236, "positions_angstrom": {"Al": [[9.732, 3.703, 0.152], [3.656, 0.685, 6.839], [2.105, 5.466, 3.966], [2.371, 2.728, 4.133], [3.202, 8.165, 5.839], [1.588, 9.76, 9.166], [6.652, 4.603, 3.648], [4.206, 5.736, 1.466], [5.66, 0.288, 5.079]], "N": [[4.249, 4.288, 0.256], [2.573, 6.017, 2.27], [4.716, 4.918, 7.366]], "O": [[7.763, 7.531, 0.448], [7.518, 1.227, 7.652], [5.626, 0.725, 3.446], [7.303, 6.294, 7.157], [3.848, 7.743, 7.366], [10.095, 3.423, 1.814], [7.002, 3.636, 6.709], [2.164, 1.583, 5.55], [9.478, 7.306, 5.919], [1.422, 0.714, 3.072], [6.202, 9.518, 1.259], [1.989, 5.044, 7.14], [9.375, 6.904, 8.654], [3.123, 6.455, 5.252], [3.028, 3.051, 8.349], [1.522, 0.624, 0.474], [0.623, 2.753, 7.299], [5.402, 6.97, 1.56], [0.676, 6.857, 3.712], [0.863, 4.252, 9.451], [5.456, 8.036, 9.434], [5.352, 4.324, 2.523], [5.322, 1.865, 1.172], [9.758, 9.276, 4.025], [0.908, 3.911, 4.054], [7.303, 10.168, 5.426], [1.935, 0.413, 7.639], [3.73, 10.125, 1.844], [4.435, 10.187, 8.219], [1.553, 8.597, 5.535], [1.594, 8.638, 1.96], [8.3, 4.165, 3.645], [9.783, 0.516, 6.423], [10.092, 9.743, 9.376], [2.803, 8.629, 9.551], [8.572, 5.008, 0.084], [5.59, 2.743, 8.699], [9.431, 0.263, 1.723], [3.18, 4.143, 4.951], [9.427, 2.037, 9.915], [9.512, 1.831, 3.889], [3.273, 2.756, 2.609], [4.119, 9.688, 5.516], [6.06, 5.392, 5.032], [0.05, 6.811, 0.994], [5.201, 1.636, 6.292], [8.136, 8.87, 7.48]], "Si": [[3.375, 5.146, 6.286], [1.567, 3.802, 8.123], [8.573, 7.324, 7.308], [8.989, 6.551, 10.22], [1.253, 7.055, 2.05], [5.27, 0.418, 1.93], [4.487, 3.185, 1.598], [0.225, 8.045, 4.85], [9.964, 0.673, 0.244], [4.403, 3.847, 8.836], [2.157, 10.136, 1.842], [0.932, 1.312, 6.663], [4.177, 8.651, 8.656], [6.219, 8.004, 0.628], [9.696, 3.39, 3.329], [10.012, 0.433, 3.23], [8.211, 0.069, 6.74], [6.35, 2.288, 7.357], [6.309, 5.125, 6.614]]}}, "run_times": ["a learned potential's quench at 7 K/ps in LAMMPS, 4 melts to a run, 4 runs (399 to 401 atoms): 3,294 to 3,884 s each on 4 vCPUs (AMD EPYC).", "a learned potential's quench of 6 small cells in LAMMPS (80 atoms): 211 s on 4 vCPUs (AMD EPYC).", "r²SCAN relaxation, 6 runs (78 to 80 atoms): 16 to 44 s each on 16 vCPUs (AMD EPYC, Intel Xeon).", "r²SCAN single point, 6 runs (78 to 80 atoms): 7 to 13 s each on 16 vCPUs (AMD EPYC, Intel Xeon).", "HSE06 single point, 6 runs (78 to 80 atoms): 12 to 37 s each on 16 vCPUs (AMD EPYC, Intel Xeon)."]}